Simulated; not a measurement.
{"series": "On α-PdCl₂(110), one Pd atom takes one CH₃CN after another", "what_changes": "their number", "about": "These values are gathered from the members' own records, and the series may have further members that aren't given here. A pair of members is compared in the methods that have both. The methods disagree on it if two put it in opposite orders, each by more than any stated margin, and it's otherwise too close to tell if one is within that margin. Signs are counted likewise. A percentage is null where the mean size is within the margin. Agreement between methods doesn't show that they're right.", "quantities": [{"quantity": "the energy to take up the last ligand, in eV", "methods_and_checks": ["A model of a step in thermal atomic layer etching. Materials and reagents are varied systematically, so this pair needn't be a known or workable etch. Each value is the energy of its equation's right side less the left, so a large positive one is a very unfavourable step. What isn't in square brackets is a gas. Each gas is the one written molecule, though some would condense or form dimers, as those of Al and Ga do strongly. Plane-wave PAW DFT, with no zero-point terms. Learned potentials proposed the structures, r²SCAN+rVV10 converged them, and any other method is a single point on those. RPBE has no dispersion term, so can put a state that dispersion binds, as it does a large adsorbed molecule, far too high. This sort of step hasn't been checked against measurements on surfaces. With two or more ligands on the atom, one search alone can miss a far lower form. "], "members": [{"member": "1", "note": "[surface] + CH₃CN → [Pd with 1 CH₃CN]. By a learned potential, the surface with 1 CH₃CN on its Pd atom is metastable by about 0.4 eV.", "r²SCAN+rVV10": -0.07, "HSE06-D3(BJ)": -0.01, "rev-vdW-DF2": -0.12, "RPBE": 0.01}, {"member": "2", "note": "[Pd with 1 CH₃CN] + CH₃CN → [Pd with 2 CH₃CN]. By a learned potential, the surface with 1 CH₃CN on its Pd atom is metastable by about 0.4 eV.", "r²SCAN+rVV10": -0.74, "HSE06-D3(BJ)": -0.57, "rev-vdW-DF2": -0.61, "RPBE": 0.21}], "agreement": {"margin": 0.03, "all methods but RPBE": {"on_each_member's_sign": {"agree": 1, "disagree": 0, "too_close_to_tell": 1}, "on_each_pair's_order": {"agree": 1, "disagree": 0}}, "all methods": {"on_each_member's_sign": {"agree": 0, "disagree": 1, "too_close_to_tell": 1}, "on_each_pair's_order": {"agree": 0, "disagree": 1}}, "HSE06-D3(BJ) against r²SCAN+rVV10": {"on_each_member's_sign": {"agree": 1, "disagree": 0, "too_close_to_tell": 1}, "on_each_pair's_order": {"agree": 1, "disagree": 0}, "mean_difference": 0.115, "mean_absolute_difference_as_percent_of_the_mean_size": 28.4, "mean_absolute_difference_in_changes_between_members_as_percent_of_their_mean_size": 16.4}, "rev-vdW-DF2 against r²SCAN+rVV10": {"on_each_member's_sign": {"agree": 2, "disagree": 0}, "on_each_pair's_order": {"agree": 1, "disagree": 0}, "mean_difference": 0.04, "mean_absolute_difference_as_percent_of_the_mean_size": 22.2, "mean_absolute_difference_in_changes_between_members_as_percent_of_their_mean_size": 26.9}, "RPBE against r²SCAN+rVV10": {"on_each_member's_sign": {"agree": 0, "disagree": 1, "too_close_to_tell": 1}, "on_each_pair's_order": {"agree": 0, "disagree": 1}, "mean_difference": 0.515, "mean_absolute_difference_as_percent_of_the_mean_size": 127.2, "mean_absolute_difference_in_changes_between_members_as_percent_of_their_mean_size": 129.9}}}, {"quantity": "the energy for the atom to leave with its ligands, in eV", "methods_and_checks": ["A model of a step in thermal atomic layer etching. Materials and reagents are varied systematically, so this pair needn't be a known or workable etch. Each value is the energy of its equation's right side less the left, so a large positive one is a very unfavourable step. What isn't in square brackets is a gas. Each gas is the one written molecule, though some would condense or form dimers, as those of Al and Ga do strongly. Plane-wave PAW DFT, with no zero-point terms. Learned potentials proposed the structures, r²SCAN+rVV10 converged them, and any other method is a single point on those. RPBE has no dispersion term, so can put a state that dispersion binds, as it does a large adsorbed molecule, far too high. This sort of step hasn't been checked against measurements on surfaces. With two or more ligands on the atom, one search alone can miss a far lower form. "], "members": [{"member": "1", "note": "[Pd with 1 CH₃CN] → [vacancy] + PdCl₂(CH₃CN). By a learned potential, the surface with 1 CH₃CN on its Pd atom is metastable by about 0.4 eV. In r²SCAN+rVV10 the vacancy can heal by 1.3 eV.", "r²SCAN+rVV10": 3.97, "HSE06-D3(BJ)": 4.26, "rev-vdW-DF2": 3.4, "RPBE": 1.34}, {"member": "2", "note": "[Pd with 2 CH₃CN] → [vacancy] + PdCl₂(CH₃CN)₂. By a learned potential, the surface with 2 CH₃CN on its Pd atom is metastable by about 0.2 eV. In r²SCAN+rVV10 the vacancy can heal by 1.3 eV.", "r²SCAN+rVV10": 3.2, "HSE06-D3(BJ)": 3.39, "rev-vdW-DF2": 2.63, "RPBE": 0.11}], "agreement": {"margin": 0.03, "all methods but RPBE": {"on_each_member's_sign": {"agree": 2, "disagree": 0}, "on_each_pair's_order": {"agree": 1, "disagree": 0}}, "all methods": {"on_each_member's_sign": {"agree": 2, "disagree": 0}, "on_each_pair's_order": {"agree": 1, "disagree": 0}}, "HSE06-D3(BJ) against r²SCAN+rVV10": {"on_each_member's_sign": {"agree": 2, "disagree": 0}, "on_each_pair's_order": {"agree": 1, "disagree": 0}, "mean_difference": 0.24, "mean_absolute_difference_as_percent_of_the_mean_size": 6.7, "mean_absolute_difference_in_changes_between_members_as_percent_of_their_mean_size": 13.0}, "rev-vdW-DF2 against r²SCAN+rVV10": {"on_each_member's_sign": {"agree": 2, "disagree": 0}, "on_each_pair's_order": {"agree": 1, "disagree": 0}, "mean_difference": -0.57, "mean_absolute_difference_as_percent_of_the_mean_size": 15.9, "mean_absolute_difference_in_changes_between_members_as_percent_of_their_mean_size": 0.0}, "RPBE against r²SCAN+rVV10": {"on_each_member's_sign": {"agree": 2, "disagree": 0}, "on_each_pair's_order": {"agree": 1, "disagree": 0}, "mean_difference": -2.86, "mean_absolute_difference_as_percent_of_the_mean_size": 79.8, "mean_absolute_difference_in_changes_between_members_as_percent_of_their_mean_size": 59.7}}}, {"quantity": "the energy of the whole removal from this site, in eV", "methods_and_checks": ["A model of a step in thermal atomic layer etching. Materials and reagents are varied systematically, so this pair needn't be a known or workable etch. Each value is the energy of its equation's right side less the left, so a large positive one is a very unfavourable step. What isn't in square brackets is a gas. Each gas is the one written molecule, though some would condense or form dimers, as those of Al and Ga do strongly. Plane-wave PAW DFT, with no zero-point terms. Learned potentials proposed the structures, r²SCAN+rVV10 converged them, and any other method is a single point on those. RPBE has no dispersion term, so can put a state that dispersion binds, as it does a large adsorbed molecule, far too high. This sort of step hasn't been checked against measurements on surfaces. With two or more ligands on the atom, one search alone can miss a far lower form. "], "members": [{"member": "1", "note": "[surface] + CH₃CN → [vacancy] + PdCl₂(CH₃CN). In r²SCAN+rVV10 the vacancy can heal by 1.3 eV.", "r²SCAN+rVV10": 3.9, "HSE06-D3(BJ)": 4.25, "rev-vdW-DF2": 3.28, "RPBE": 1.35}, {"member": "2", "note": "[surface] + 2 CH₃CN → [vacancy] + PdCl₂(CH₃CN)₂. In r²SCAN+rVV10 the vacancy can heal by 1.3 eV.", "r²SCAN+rVV10": 2.39, "HSE06-D3(BJ)": 2.81, "rev-vdW-DF2": 1.9, "RPBE": 0.33}], "agreement": {"margin": 0.03, "all methods but RPBE": {"on_each_member's_sign": {"agree": 2, "disagree": 0}, "on_each_pair's_order": {"agree": 1, "disagree": 0}}, "all methods": {"on_each_member's_sign": {"agree": 2, "disagree": 0}, "on_each_pair's_order": {"agree": 1, "disagree": 0}}, "HSE06-D3(BJ) against r²SCAN+rVV10": {"on_each_member's_sign": {"agree": 2, "disagree": 0}, "on_each_pair's_order": {"agree": 1, "disagree": 0}, "mean_difference": 0.385, "mean_absolute_difference_as_percent_of_the_mean_size": 12.2, "mean_absolute_difference_in_changes_between_members_as_percent_of_their_mean_size": 4.6}, "rev-vdW-DF2 against r²SCAN+rVV10": {"on_each_member's_sign": {"agree": 2, "disagree": 0}, "on_each_pair's_order": {"agree": 1, "disagree": 0}, "mean_difference": -0.555, "mean_absolute_difference_as_percent_of_the_mean_size": 17.6, "mean_absolute_difference_in_changes_between_members_as_percent_of_their_mean_size": 8.6}, "RPBE against r²SCAN+rVV10": {"on_each_member's_sign": {"agree": 2, "disagree": 0}, "on_each_pair's_order": {"agree": 1, "disagree": 0}, "mean_difference": -2.3, "mean_absolute_difference_as_percent_of_the_mean_size": 73.3, "mean_absolute_difference_in_changes_between_members_as_percent_of_their_mean_size": 32.5}}}, {"quantity": "the energy of the whole removal from the bulk crystal, in eV", "methods_and_checks": ["A model of a step in thermal atomic layer etching. Materials and reagents are varied systematically, so this pair needn't be a known or workable etch. Each value is the energy of its equation's right side less the left, so a large positive one is a very unfavourable step. What isn't in square brackets is a gas. Each gas is the one written molecule, though some would condense or form dimers, as those of Al and Ga do strongly. Plane-wave PAW DFT, with no zero-point terms. Learned potentials proposed the structures, r²SCAN+rVV10 converged them, and any other method is a single point on those. RPBE has no dispersion term, so can put a state that dispersion binds, as it does a large adsorbed molecule, far too high. This sort of step hasn't been checked against measurements on surfaces. With two or more ligands on the atom, one search alone can miss a far lower form. "], "members": [{"member": "1", "note": "[Pd's share of the crystal] + CH₃CN → PdCl₂(CH₃CN).", "r²SCAN+rVV10": 1.6, "HSE06-D3(BJ)": 1.7, "rev-vdW-DF2": 1.35, "RPBE": 0.46}, {"member": "2", "note": "[Pd's share of the crystal] + 2 CH₃CN → PdCl₂(CH₃CN)₂.", "r²SCAN+rVV10": 0.1, "HSE06-D3(BJ)": 0.27, "rev-vdW-DF2": -0.03, "RPBE": -0.57}], "agreement": {"margin": 0.03, "all methods but RPBE": {"on_each_member's_sign": {"agree": 1, "disagree": 0, "too_close_to_tell": 1}, "on_each_pair's_order": {"agree": 1, "disagree": 0}}, "all methods": {"on_each_member's_sign": {"agree": 1, "disagree": 1}, "on_each_pair's_order": {"agree": 1, "disagree": 0}}, "HSE06-D3(BJ) against r²SCAN+rVV10": {"on_each_member's_sign": {"agree": 2, "disagree": 0}, "on_each_pair's_order": {"agree": 1, "disagree": 0}, "mean_difference": 0.135, "mean_absolute_difference_as_percent_of_the_mean_size": 15.9, "mean_absolute_difference_in_changes_between_members_as_percent_of_their_mean_size": 4.7}, "rev-vdW-DF2 against r²SCAN+rVV10": {"on_each_member's_sign": {"agree": 1, "disagree": 0, "too_close_to_tell": 1}, "on_each_pair's_order": {"agree": 1, "disagree": 0}, "mean_difference": -0.19, "mean_absolute_difference_as_percent_of_the_mean_size": 22.4, "mean_absolute_difference_in_changes_between_members_as_percent_of_their_mean_size": 8.0}, "RPBE against r²SCAN+rVV10": {"on_each_member's_sign": {"agree": 1, "disagree": 1}, "on_each_pair's_order": {"agree": 1, "disagree": 0}, "mean_difference": -0.905, "mean_absolute_difference_as_percent_of_the_mean_size": 106.5, "mean_absolute_difference_in_changes_between_members_as_percent_of_their_mean_size": 31.3}}}]}